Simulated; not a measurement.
{"formula": "YPdCuSn2", "space_group": "I-4m2", "property": "Bader charges", "method": {"name": "r²SCAN, with Bader's analysis of the density", "program": "our DFT code", "known_error": "In our tests on over 100 crystals, our DFT code's and VASP's mean charges of an element differed by 0.01 e in the median, and by about 0.3 e at most, in perchlorates, where our DFT code's match a calculation with all the electrons."}, "notes": ["A Bader charge is not an oxidation state: in a salt it's usually smaller, and in an alloy it also counts how the atoms share the space.", "Our own script averages the atoms' charges, and gives any maximum of the density on a bond between two like atoms of a non-metal or metalloid to those atoms.", "Electrons between the atoms, as in an electride, count as an atom's unless the density has a maximum there.", "The values leave out spin–orbit coupling."], "values": {"mean_charges_e": {"Y": 1.7, "Pd": -0.83, "Cu": -0.2, "Sn": -0.34}, "mean_basin_volumes_Å3": {"Y": 17.9, "Pd": 21.9, "Cu": 16.1, "Sn": 25.0}}, "structure": {"cell": {"a": 4.355, "c": 11.174}, "sites": [["Y", "2a", 0, 0, 0], ["Pd", "2c", 0, 0.5, 0.25], ["Cu", "2d", 0, 0.5, 0.75], ["Sn", "4e", 0, 0, 0.3765]], "relaxed_in": "r²SCAN", "starting_structure": "a guess, made by putting other elements into a structure that a learned potential had relaxed, and scaling its cell"}, "ground_state": {"method": "r²SCAN", "program": "our DFT code", "energy_above_hull_meV_per_atom": 90, "magnetic_order": "none"}, "run_times": {"this_property": ["Our DFT code, r²SCAN single point with Bader charges (5 atoms, 864 k-points): 15 s on 4 vCPUs (AMD EPYC)."]}}